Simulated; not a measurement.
{"formula": "Sr9As4S15", "space_group": "R3m", "property": "Bader charges", "method": {"name": "r²SCAN+rVV10, with Bader's analysis of the density", "program": "our DFT code", "known_error": "In our tests on over 100 crystals, our DFT code's and VASP's mean charges of an element differed by 0.01 e in the median, and by about 0.3 e at most, in perchlorates, where our DFT code's match a calculation with all the electrons."}, "notes": ["Sites are numbered by element in the order of the structure's list, and are given only where an element's atoms differ by 0.05 e or more.", "A Bader charge is not an oxidation state: in a salt it's usually smaller, and in an alloy it also counts how the atoms share the space.", "Our own script averages the atoms' charges, and gives any maximum of the density on a bond between two like atoms of a non-metal or metalloid to those atoms.", "The remaining notes are on the crystal's structure and ground state.", "The gap in r²SCAN+rVV10 is typically 20 to 30% too narrow, by our tests."], "structure": {"cell": {"a": 18.093, "c": 7.6}, "sites": [["Sr", "9b", 0.0844, 0.9156, 0], ["Sr", "18c", 0.1065, 0.4221, 0.1534], ["As", "3a", 0, 0, 0.5822], ["As", "9b", 0.1923, 0.8077, 0.7145], ["S", "9b", 0.146, 0.854, 0.3019], ["S", "9b", 0.2522, 0.7478, 0.891], ["S", "9b", 0.2694, 0.7306, 0.3888], ["S", "18c", 0.0264, 0.4197, 0.5011]], "relaxed_in": "r²SCAN+rVV10", "starting_structure": "a guess, made by putting other elements into another crystal's structure, and relaxing or resizing it with learned potentials"}, "values": {"mean_charges_e": {"Sr": 1.54, "As": 0.81, "S": -1.14}, "charges_of_unlike_sites_e": {"S1": -1.45, "S2": -1.09, "S3": -1.06, "S4": -1.05}, "mean_basin_volumes_Å3": {"Sr": 18.9, "As": 20.6, "S": 31.0}}, "ground_state": {"method": "r²SCAN+rVV10", "program": "our DFT code", "energy_above_hull_meV_per_atom": 0, "magnetic_order": "none"}, "run_times": {"this_property": ["Our DFT code, r²SCAN+rVV10 single point with Bader charges (28 atoms, 80 k-points): 31 s on 16 vCPUs (AMD EPYC)."]}}